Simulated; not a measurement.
{"formula": "Au3O2(CO3)2", "space_group": "P2_1/c", "property": "phonon spectrum", "method": {"name": "harmonic phonons by finite displacements in r²SCAN", "program": "The DFT code for the forces and phonopy 4.13 for the interpolation, with our own scripts for the force constants and sums", "known_error": "In our tests of r²SCAN on magnetic insulators, mostly with a U, the highest optical frequency at Γ, without any longitudinal shift, was typically 1% from the measured one and at worst 35% (17 crystals), and the entropy, which lacks the spins' part, up to 22% too low (4)."}, "notes": ["The force constants are from frozen waves at 8 distinct wavevectors, on a superlattice that is at least 9 Å across. The softest waves were calculated again with more k-points.", "Its magnetic state has less symmetry than its space group, as has any distortion that comes with it, which can split modes, and where it makes two kinds of one named point, the softer is listed.", "The sums over the modes are given whether or not the crystal survives to each temperature, and leave out anharmonicity, thermal expansion and the spins' part.", "An instability between the calculated wavevectors could be missed, as could a weak one to a uniform strain.", "The Debye temperature is that of a Debye spectrum with the same mean frequency, and can lie far from the usual one, which rests on the sound waves.", "Wavevectors q are in the reciprocal axes of the conventional cell.", "The values leave out spin–orbit coupling.", "The remaining notes are on the crystal's structure and ground state.", "r²SCAN can choose the wrong magnetic order, or give one to a crystal that really has none."], "caution": "Some of these results are doubtful; see the notes after them.", "structure": {"cell": {"a": 5, "b": 6.143, "c": 11.555, "beta": 90.97}, "sites": [["Au", "2a", 0, 0, 0], ["Au", "4e", 0.2435, 0.0147, 0.5914], ["C", "4e", 0.3323, 0.6655, 0.3183], ["O", "4e", 0.0643, 0.1854, 0.4609], ["O", "4e", 0.1132, 0.5585, 0.3358], ["O", "4e", 0.418, 0.6846, 0.2156], ["O", "4e", 0.4573, 0.7512, 0.9049]], "relaxed_in": "r²SCAN", "starting_structure": "a guess, made by putting other elements into another crystal's structure, and relaxing or resizing it with learned potentials"}, "values": {"has_imaginary_modes": false, "highest_frequency_cm-1": 1487, "optical_frequencies_at_gamma_cm-1": [40, 43, 66, 73, 83, 97, 99, 99, 102, 114, 117, 118, 125, 140, 144, 148, 162, 164, 177, 184, 186, 190, 199, 200, 203, 251, 251, 270, 276, 277, 279, 295, 298, 319, 324, 339, 354, 382, 388, 405, 422, 426, 433, 477, 487, 497, 510, 590, 596, 619, 622, 731, 731, 736, 736, 757, 758, 775, 777, 778, 782, 784, 786, 1092, 1094, 1094, 1097, 1365, 1374, 1408, 1411, 1434, 1467, 1468, 1487], "frequencies_at_zone_boundary_cm-1": {"q = (1/2, 0, 0)": [23, 41, 48, 50, 60, 64, 79, 83, 83, 89, 90, 90, 95, 110, 110, 129, 135, 146, 161, 161, 167, 168, 179, 179, 189, 192, 200, 202, 245, 250, 273, 280, 281, 283, 304, 306, 320, 322, 338, 344, 369, 387, 408, 411, 437, 440, 474, 483, 492, 508, 590, 593, 619, 620, 730, 731, 735, 737, 758, 759, 774, 777, 778, 782, 785, 787, 1091, 1093, 1094, 1097, 1371, 1384, 1425, 1428, 1438, 1467, 1468, 1471], "q = (0, 0, 1/2)": [27, 27, 28, 28, 49, 49, 79, 79, 87, 87, 105, 105, 112, 112, 128, 128, 146, 146, 151, 151, 169, 169, 185, 185, 192, 192, 203, 203, 249, 249, 275, 275, 280, 280, 304, 304, 321, 321, 344, 344, 387, 387, 408, 408, 432, 432, 482, 482, 504, 504, 593, 593, 621, 621, 730, 730, 736, 736, 757, 757, 776, 776, 780, 780, 785, 785, 1092, 1092, 1096, 1096, 1371, 1371, 1409, 1409, 1465, 1465, 1468, 1468], "q = (1/2, 0, 1/2)": [33, 33, 53, 53, 61, 61, 77, 77, 79, 79, 90, 90, 112, 112, 122, 122, 139, 139, 156, 156, 170, 170, 179, 179, 196, 196, 197, 197, 247, 247, 277, 277, 279, 279, 306, 306, 325, 325, 340, 340, 378, 378, 405, 405, 439, 439, 479, 479, 500, 500, 592, 592, 620, 620, 730, 730, 737, 737, 758, 758, 776, 776, 780, 780, 787, 787, 1092, 1092, 1096, 1096, 1380, 1380, 1420, 1420, 1456, 1456, 1469, 1469], "q = (0, 1/2, 0)": [43, 43, 59, 59, 62, 62, 80, 80, 83, 83, 99, 99, 112, 112, 126, 126, 139, 139, 156, 157, 162, 162, 183, 184, 185, 185, 201, 201, 234, 234, 252, 252, 291, 291, 308, 308, 319, 319, 338, 338, 377, 378, 400, 401, 428, 429, 452, 452, 527, 527, 583, 583, 645, 645, 730, 730, 736, 736, 758, 758, 777, 777, 780, 780, 786, 786, 1092, 1092, 1096, 1096, 1371, 1372, 1407, 1407, 1451, 1451, 1463, 1463], "q = (0, 1/2, 1/2)": [48, 48, 52, 52, 64, 64, 67, 67, 92, 92, 102, 102, 112, 112, 130, 130, 138, 138, 149, 149, 166, 166, 183, 183, 193, 193, 194, 194, 234, 234, 252, 252, 290, 290, 305, 305, 328, 328, 339, 339, 379, 379, 387, 387, 444, 444, 444, 444, 527, 527, 583, 583, 645, 645, 730, 730, 737, 737, 757, 757, 777, 777, 780, 780, 786, 786, 1092, 1092, 1096, 1096, 1372, 1372, 1406, 1406, 1454, 1454, 1460, 1460], "q = (1/2, 1/2, 1/2)": [50, 50, 55, 55, 63, 63, 75, 75, 93, 93, 94, 94, 109, 109, 119, 119, 143, 143, 156, 156, 166, 166, 173, 173, 192, 192, 200, 200, 217, 217, 250, 250, 290, 290, 303, 303, 326, 326, 340, 340, 380, 380, 388, 388, 438, 438, 448, 448, 528, 528, 584, 584, 645, 645, 730, 730, 736, 736, 758, 758, 777, 777, 779, 779, 786, 786, 1091, 1091, 1096, 1096, 1378, 1378, 1420, 1420, 1452, 1452, 1460, 1460], "q = (1/2, 1/2, 0)": [51, 51, 58, 58, 66, 66, 76, 76, 86, 86, 99, 100, 109, 110, 113, 113, 141, 141, 160, 160, 165, 166, 173, 173, 193, 193, 198, 199, 221, 221, 250, 250, 288, 289, 304, 304, 317, 317, 345, 345, 379, 380, 396, 396, 430, 430, 451, 452, 528, 529, 584, 584, 645, 645, 730, 730, 736, 736, 758, 758, 776, 776, 779, 779, 786, 786, 1091, 1091, 1096, 1096, 1377, 1377, 1422, 1422, 1454, 1454, 1457, 1458]}, "dispersion_cm-1": {"(ζ, 0, 0)": {"ζ = 0": [0, 0, 0, 40, 43, 67, 73, 83, 97, 99, 99, 102, 114, 117, 118, 125, 140, 144, 148, 162, 164, 177, 183, 186, 190, 199, 200, 203, 251, 251, 270, 276, 277, 279, 295, 298, 319, 324, 339, 354, 382, 388, 405, 422, 426, 433, 477, 487, 497, 510, 590, 596, 619, 622, 731, 731, 736, 736, 757, 758, 775, 777, 778, 781, 784, 786, 1091, 1094, 1094, 1097, 1365, 1374, 1408, 1411, 1434, 1467, 1468, 1487], "ζ = 1/4*": [24, 28, 39, 47, 56, 63, 66, 73, 84, 88, 94, 99, 101, 117, 126, 129, 144, 148, 152, 161, 166, 166, 182, 186, 190, 190, 202, 203, 249, 252, 260, 265, 295, 296, 306, 307, 311, 315, 340, 347, 375, 382, 407, 414, 431, 440, 482, 483, 499, 500, 591, 593, 620, 621, 731, 732, 735, 736, 757, 759, 775, 776, 780, 780, 786, 786, 1092, 1092, 1096, 1096, 1371, 1374, 1417, 1419, 1447, 1452, 1472, 1479], "ζ = 1/2": [23, 41, 48, 50, 60, 64, 79, 83, 83, 89, 90, 90, 95, 110, 110, 129, 135, 146, 161, 161, 167, 168, 179, 179, 189, 192, 200, 202, 245, 250, 273, 280, 281, 283, 304, 306, 320, 322, 338, 344, 369, 387, 408, 411, 437, 440, 474, 483, 492, 508, 590, 593, 619, 620, 730, 731, 735, 737, 758, 759, 774, 777, 778, 782, 785, 787, 1091, 1093, 1094, 1097, 1371, 1384, 1425, 1428, 1438, 1467, 1468, 1471]}, "(0, ζ, 0)": {"ζ = 0": [0, 0, 0, 40, 43, 67, 73, 83, 97, 99, 99, 102, 114, 117, 118, 125, 140, 144, 148, 162, 164, 177, 183, 186, 190, 199, 200, 203, 251, 251, 270, 276, 277, 279, 295, 298, 319, 324, 339, 354, 382, 388, 405, 422, 426, 433, 477, 487, 497, 510, 590, 596, 619, 622, 731, 731, 736, 736, 757, 758, 775, 777, 778, 781, 784, 786, 1091, 1094, 1094, 1097, 1365, 1374, 1408, 1411, 1434, 1467, 1468, 1487], "ζ = 1/4*": [22, 32, 42, 46, 56, 64, 75, 81, 89, 96, 98, 106, 108, 112, 123, 129, 140, 140, 151, 156, 161, 174, 185, 185, 188, 192, 199, 203, 245, 249, 255, 261, 285, 286, 299, 303, 318, 324, 341, 347, 375, 384, 405, 410, 425, 435, 449, 475, 516, 522, 584, 589, 633, 636, 730, 731, 736, 736, 757, 758, 776, 778, 778, 781, 785, 786, 1092, 1093, 1095, 1096, 1367, 1373, 1407, 1409, 1439, 1460, 1466, 1477], "ζ = 1/2": [43, 43, 59, 59, 62, 62, 80, 80, 83, 83, 99, 99, 112, 112, 126, 126, 139, 139, 156, 157, 162, 162, 183, 184, 185, 185, 201, 201, 234, 234, 252, 252, 291, 291, 308, 308, 319, 319, 338, 338, 377, 378, 400, 401, 428, 429, 452, 452, 527, 527, 583, 583, 645, 645, 730, 730, 736, 736, 758, 758, 777, 777, 780, 780, 786, 786, 1092, 1092, 1096, 1096, 1371, 1372, 1407, 1407, 1451, 1451, 1463, 1463]}, "(0, 0, ζ)": {"ζ = 0": [0, 0, 0, 40, 43, 67, 73, 83, 97, 99, 99, 102, 114, 117, 118, 125, 140, 144, 148, 162, 164, 177, 183, 186, 190, 199, 200, 203, 251, 251, 270, 276, 277, 279, 295, 298, 319, 324, 339, 354, 382, 388, 405, 422, 426, 433, 477, 487, 497, 510, 590, 596, 619, 622, 731, 731, 736, 736, 757, 758, 775, 777, 778, 781, 784, 786, 1091, 1094, 1094, 1097, 1365, 1374, 1408, 1411, 1434, 1467, 1468, 1487], "ζ = 1/4*": [14, 15, 27, 37, 39, 63, 71, 83, 92, 92, 104, 104, 107, 117, 124, 131, 135, 147, 151, 158, 165, 174, 184, 186, 191, 195, 202, 203, 250, 250, 272, 278, 278, 279, 298, 305, 312, 328, 340, 351, 384, 388, 404, 416, 428, 433, 479, 485, 499, 509, 590, 595, 620, 622, 730, 731, 736, 736, 757, 758, 775, 777, 779, 781, 784, 786, 1092, 1093, 1096, 1097, 1367, 1373, 1408, 1410, 1444, 1467, 1468, 1482], "ζ = 1/2": [27, 27, 28, 28, 49, 49, 79, 79, 87, 87, 105, 105, 112, 112, 128, 128, 146, 146, 151, 151, 169, 169, 185, 185, 192, 192, 203, 203, 249, 249, 275, 275, 280, 280, 304, 304, 321, 321, 344, 344, 387, 387, 408, 408, 432, 432, 482, 482, 504, 504, 593, 593, 621, 621, 730, 730, 736, 736, 757, 757, 776, 776, 780, 780, 785, 785, 1092, 1092, 1096, 1096, 1371, 1371, 1409, 1409, 1465, 1465, 1468, 1468]}}, "density_of_states": {"bin_width_cm-1": 100, "percent_of_modes": [15, 20, 9, 10, 7, 5, 3, 15, 0, 0, 5, 0, 0, 3, 8]}, "mean_frequency_cm-1": 495, "mean_frequency_by_element_cm-1": {"Au": 137, "C": 978, "O": 509}, "debye_temperature_of_the_mean_frequency_K": 950, "widest_gap_cm-1": 303, "branch_groups": [{"branches": 28, "range_cm-1": [0, 204], "kinetic_energy_percent": {"Au": 55, "O": 41}}, {"branches": 12, "range_cm-1": [217, 354], "kinetic_energy_percent": {"O": 77, "Au": 13, "C": 10}}, {"branches": 10, "range_cm-1": [369, 529], "kinetic_energy_percent": {"O": 90}}, {"branches": 2, "range_cm-1": [583, 596], "kinetic_energy_percent": {"O": 95}}, {"branches": 2, "range_cm-1": [619, 645], "kinetic_energy_percent": {"O": 97}}, {"branches": 4, "range_cm-1": [729, 737], "kinetic_energy_percent": {"O": 84, "C": 15}}, {"branches": 2, "range_cm-1": [757, 759], "kinetic_energy_percent": {"O": 93}}, {"branches": 6, "range_cm-1": [774, 788], "kinetic_energy_percent": {"O": 51, "C": 49}}, {"branches": 4, "range_cm-1": [1091, 1097], "kinetic_energy_percent": {"O": 99}}, {"branches": 2, "range_cm-1": [1365, 1384], "kinetic_energy_percent": {"C": 72, "O": 28}}, {"branches": 6, "range_cm-1": [1406, 1487], "kinetic_energy_percent": {"C": 73, "O": 27}}], "zero_point_energy_meV_per_atom": 92.1, "vibrational_free_energy_meV_per_atom": {"50 K": 92, "100 K": 89, "200 K": 78, "298 K": 61, "600 K": -25, "1000 K": -189}, "vibrational_entropy_J_per_K_mol_atoms": {"50 K": 2.5, "100 K": 6.7, "200 K": 14.2, "298 K": 20.1, "600 K": 33.5, "1000 K": 44.9}, "isochoric_heat_capacity_J_per_K_mol_atoms": {"50 K": 4.1, "100 K": 8.2, "200 K": 13.4, "298 K": 16.5, "600 K": 21.3, "1000 K": 23.3}, "isochoric_specific_heat_at_298_K_J_per_g_K": 0.289, "mean_on_site_force_constant_N_per_m": {"Au": 369, "C": 839, "O": 358}, "rms_displacement_along_one_axis_at_298_K_Å": null, "rms_displacement_along_one_axis_at_0_K_Å": null, "rms_displacement_by_axis_at_298_K_Å": null}, "ground_state": {"method": "r²SCAN", "program": "dft", "energy_above_hull_meV_per_atom": 30, "magnetic_order": "antiferromagnetic"}, "notes_on_the_results": {"notes": ["With so small a gap the electrons are smeared by 0.15 eV, as a metal's are, which can put some of them across it.", "The band gap in r²SCAN is too small for Born charges, so the LO–TO splitting is left out near Γ, and the top of each band of modes may be too low. So may the highest frequency, and any gap between the bands may be too wide or not be real.", "No mode is imaginary at the wavevectors that were calculated. Between them the interpolation dips to 17i cm⁻¹ in a few modes, which is probably its own error. Calculated directly at q = (1/5, 0, −2/5), where it gave 15i, the lowest mode is 19 cm⁻¹.", "The zone's boundary is listed only where a wave doubles the cell. The softest mode there has 80% of its kinetic energy on Au and 18% on O.", "The displacements are unsettled and may be far off, and the sums at 50 to 200 K are less sure than the rest, since they rest on the longest waves, which the interpolation makes too soft.", "The forces are those of its calculated antiferromagnetic order at 0 K.", "The dispersion's lines are in the reciprocal axes of the conventional cell, and run from Γ up to the wave that doubles the primitive cell. A point with * is interpolated, which is least sure for the lowest branches, and can make a real mode imaginary. On a superlattice under 10 Å across, a low mode with * can be off by half or more, as one was in our test of HfVGe. Here the interpolation may well make the lowest modes too soft. Without the LO–TO splitting, its longitudinal modes may be too low at ζ = 0, and any interpolated point is less sure.", "The remaining notes are on the crystal's structure and ground state.", "The ground state's band edges weren't searched for again with spin–orbit coupling, so its gap with that may be too wide.", "In r²SCAN, a gap as narrow as this crystal's is often half the real one, or less."]}, "run_times": {"this_property": ["r²SCAN single point, 356 runs (spin-polarised): from 60 s (52 atoms, 64 k-points) to 16 min (104 atoms, 32 k-points) on 16 vCPUs, summing to 23 h.", "r²SCAN single point, 117 runs (spin-polarised): from 3.4 min (104 atoms, 64 k-points) to 26 min (260 atoms, 15 k-points) on 32 vCPUs, summing to 13 h.", "phonopy, phonon spectrum and thermal properties from given force constants (26 atoms): 3 s on 4 vCPUs (AMD EPYC).", "phonopy, phonon density of states from given force constants (26 atoms): 2 s on 4 vCPUs (AMD EPYC).", "phonopy, phonon dispersion from given force constants (26 atoms): 2 s on 4 vCPUs (AMD EPYC).", "Together these used 790 vCPU-hours."]}}